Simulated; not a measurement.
{"formula": "CaLaAu", "space_group": "P-62m", "property": "orbital make-up of the electronic states", "method": {"name": "r²SCAN, with Löwdin's projections of the states", "program": "our DFT code", "known_error": "In our tests on 61 crystals, our DFT code and VASP agreed within 0.05 eV on a centre and 1 point on a share nine times in ten, but another choice of orbitals often changes a share by 10 to 60% of itself, and typically moves a centre by 0.1 eV, or by 0.3 for an early metal's d and 0.7 for a metal's p."}, "notes": ["Our DFT code projects the states on free atoms' orbitals, made orthogonal by Löwdin's method, and our own script averages over energy, so counts and shares are approximate.", "A shell's centre is the mean energy of the middle 80% of its filled states, over all its element's atoms, and its marks are the means around their 10% and 90% points. Its count includes its share of the bonds, so a formally empty shell has one too.", "Energies are from the Fermi level, and states are counted down to −12 eV, or −17 for La 5d. A shell may have gaps between its marks, so its centre is a mean and needn't be a level. Weight in a distant band can pull a mark far out, and the centre too.", "Densities of states are of both spins, and are converged to about 5%, except beside narrow peaks and in dips. Those at the Fermi level are averaged over about 0.1 eV, so beside a steep edge they take in its tail.", "The rest of the states lies in shells that aren't named, such as most elements' outer s, or in no orbital, as between the atoms. Most metals' empty p shells aren't projected on, so their neighbours' counts and shares take in part of that weight.", "The empty d shell of Ca is projected on for the shares, and not for the counts.", "The d shells of Ca and La are wide enough to take in part of the neighbours' states, so their weight in the filled states and at the Fermi level can be too high.", "The f shell of La is empty in the free atom, so its count is mixed in from other states, and its weight in the filled states and at the Fermi level depends much on the projection.", "These states are calculated without spin–orbit coupling, which would split Au 5d."], "caution": "The crystal's structure or ground state is in some doubt; see the notes after the results.", "structure": {"cell": {"a": 7.778, "c": 5.058}, "sites": [["Ca", "3f", 0.259, 0, 0], ["La", "3g", 0.5962, 0, 0.5], ["Au", "1b", 0, 0, 0.5], ["Au", "2c", "1/3", "2/3", 0]], "relaxed_in": "r²SCAN", "starting_structure": "a guess, made by putting other elements into another crystal's structure, and relaxing or resizing it with learned potentials"}, "values": {"filled_shells": {"La 5d": {"electrons_per_atom": 2.5, "centre_eV": -1.38, "lower_mark_eV": -4.7, "upper_mark_eV": -0.1}, "La 4f": {"electrons_per_atom": 0.1, "centre_eV": -1.5, "lower_mark_eV": -4.8, "upper_mark_eV": -0.1}, "Au 5d": {"electrons_per_atom": 9.7, "centre_eV": -4.79, "lower_mark_eV": -5.0, "upper_mark_eV": -4.6}}, "states_at_the_fermi_level_per_eV_per_atom": 1.04, "mean_states_per_eV_per_atom_in_ranges_from_the_fermi_level": {"−1.5 to 0 eV": 0.71, "−0.3 to 0 eV": 1.08, "0 to 0.3 eV": 0.98, "0 to 1.5 eV": 1.31}, "shares_at_the_fermi_level_percent": {"La 5d": 49, "Ca 3d": 19, "La 4f": 4, "Au 5d": 2, "the rest": 26}, "states_at_the_fermi_level_per_eV_per_atom_of_its_element": {"Ca 3d": 0.59, "La 5d": 1.52, "La 4f": 0.12, "Au 5d": 0.077}}, "ground_state": {"method": "r²SCAN", "program": "our DFT code", "energy_above_hull_meV_per_atom": 71, "magnetic_order": "ferromagnetic", "kind_of_order_is_decided_in_this_method": false}, "notes_on_the_results": {"notes": ["Within 1.5 eV of the Fermi level the density of states, per eV and atom and averaged over about 0.1 eV, is highest (3.61) at the upper end of that range. Within 1.5 eV of the Fermi level it is lowest (0.26) at −0.85 eV.", "The remaining notes are on the crystal's structure and ground state.", "DFT often gives a metal weak moments that the real one lacks, so this one's may not be real.", "The moments vanish in a run with spin–orbit coupling, so the magnetic order that is given may exist only without it."]}, "run_times": {"this_property": ["Our DFT code, r²SCAN single point with density of states, 6 runs (9 atoms, 1,300-point k-mesh for the density of states, spin-polarised): from 82 s (252 k-points) to 2.0 min (704 k-points) on 16 vCPUs (AMD EPYC), summing to 10 min.", "Of these, the runs added for the analysis of the shells (methods run: r²SCAN) used 88 vCPU-minutes.", "Of these, the runs added for the analysis of the Fermi level (methods run: r²SCAN) used 78 vCPU-minutes.", "A calculation may also rest on runs that weren't added for it."]}}